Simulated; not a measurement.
{"property": "energy of slip along a plane", "host": "TiSi2", "host_structure": "C49", "slip": "slip by [0 0 1] on (0 1 0)", "series": ["The slip by [0 0 1] on (0 1 0) in C49 crystals", "Slip in C49 TiSi2"], "definition": "It's the generalised stacking-fault energy: the excess over the perfect crystal, for each unit of area, as the crystal above a plane slips on that below. Its highest value is the unstable fault energy, and isn't a dislocation's Peierls barrier. On the straight path the atoms and the cell relax only along the normal. Its second half mirrors its first. On the free path they also relax sideways, at right angles to the vector. No atom relaxes along the vector, and the plane keeps its smallest cell, so a lower route may exist. This slip was chosen for its wide gap and short vector, and needn't be one that the crystal uses. Where the plane has unlike gaps between its layers of atoms, the curve is for one of them, which the structure shows.", "method": "r²SCAN, with plane waves and PAW, in a leaning periodic cell of 18 atoms with no vacuum, and one slip plane in its 20 Å. The learned potential PET-MAD mapped 143 shifts, up to 1.2 Å to either side of the straight path, in each of 3 gaps between atomic planes, and chose the gap. Its lowest route gave the free path's starts. The plane waves faded out smoothly about a cutoff of 360 eV, with Gaussian smearing of 0.2 eV, and energies are taken to zero width. It was relaxed on 9×9×2 (generalised) k-points, and its energy is on 16×16×2 (generalised). The DFT code's search for lower electronic states ran on each final structure, and included magnetic ones. PBEsol, RPBE and LDA repeated the highest points as single points on r²SCAN's structures, at 330, 330 and 330 eV. The structures were scaled by 0.995 for PBEsol, 1.011 for RPBE and 0.988 for LDA, which brings the pure host to that functional's own volume. There is no spin–orbit coupling, and no vibration or temperature. Neighbours are listed out to 3.06 Å, or to 1.22 times the nearest one's distance if that is more.", "known_errors": "The energy of slip hasn't been checked against measurements. Cells half as long again moved six curves' tops by 0.3% on average. A search on a wider grid, with about four times the points, found no lower unbroken path for any of 20 curves drawn at random.", "geometry_r2SCAN": {"vector_in_the_printed_cells_ang": [0.0, 3.566, 0.0], "its_length_ang": 3.566, "gap_between_the_atomic_planes_ang": 1.576}, "straight_path": {"highest_energy_mJ_per_m2": {"r2SCAN": 2317, "PBEsol": 2501, "RPBE": 2077, "LDA": 2583}, "agreement": "The methods agree on the sign. They span 506, or 21% of their mean size.", "its_share_of_the_vector": 0.5, "steepest_slope_r2SCAN_GPa": 28.93, "curve_r2SCAN": {"share_of_the_vector": [0.083, 0.167, 0.25, 0.333, 0.417, 0.5], "energy_mJ_per_m2": [378, 1176, 1973, 2258, 2309, 2317], "restoring_stress_GPa": [22.57, 28.69, 21.55, 3.34, 0.7, 0.0], "expansion_along_the_normal_ang": [0.02, 0.13, 0.4, 0.94, 1.1, 1.15], "shortest_distance_across_the_plane_ang": ["Si–Si 2.25", "Si–Si 2.24", "Si–Si 2.29", "Si–Si 2.38", "Si–Si 2.39", "Si–Si 2.40"]}, "at_the_highest_point_r2SCAN": {"on_the_coarser_mesh_mJ_per_m2": 2327, "nearest_inequivalent_atoms": [{"element": "Si", "height_ang": -3.91, "neighbours_ang": "4 Si at 2.508, 2 Ti at 2.635, 2 Ti at 2.699", "bader_charge_e": -0.48}, {"element": "Ti", "height_ang": -1.97, "neighbours_ang": "6 Si at 2.625, 2 Si at 2.635", "bader_charge_e": 1.26}, {"element": "Si", "height_ang": -1.2, "neighbours_ang": "1 Si at 2.396, 4 Ti at 2.625", "bader_charge_e": -0.78}], "cell_ang": [[3.527, 0.0, 0.0], [0.0, 3.566, 0.0], [-1.764, -1.783, 21.418]], "atoms_ang": ["Si 0.000 2.674 0.358", "Ti 1.764 0.891 0.919", "Si 1.764 2.674 2.957", "Si 0.000 0.891 2.963", "Ti 0.000 2.674 4.903", "Si 1.764 0.891 5.678", "Si 1.764 0.891 8.074", "Ti 0.000 2.674 8.849", "Si 0.000 0.891 10.789", "Si 1.764 -0.891 10.796", "Ti 1.764 0.891 12.833", "Si 0.000 -0.891 13.394", "Si 0.000 0.891 14.980", "Ti 1.764 -0.891 15.600", "Si 1.764 0.891 17.580", "Si 0.000 -0.891 17.590", "Ti 0.000 0.891 19.569", "Si 1.764 -0.891 20.190"]}}, "free_path": "It leapt 1.8 Å sideways between two points, past a ridge that wasn't calculated, so it gives no barrier.", "perfect_crystal_r2SCAN": {"space_group": "Cmcm (63)", "unstrained_cell_to_which_the_indices_refer": {"a_ang": 3.527, "b_ang": 13.513, "c_ang": 3.566, "alpha": 90.0, "beta": 90.0, "gamma": 90.0}, "bulk_modulus_at_fixed_shape_and_sites_GPa": 146, "atoms": [{"element": "Si", "neighbours_ang": "2 Si at 2.380, 4 Ti at 2.580, 2 Ti at 2.806", "bader_charge_e": -0.77}, {"element": "Ti", "neighbours_ang": "4 Si at 2.580, 2 Si at 2.658, 2 Si at 2.664, 2 Si at 2.806", "bader_charge_e": 1.25}, {"element": "Si", "neighbours_ang": "4 Si at 2.508, 2 Ti at 2.658, 2 Ti at 2.664", "bader_charge_e": -0.47}]}, "run_times": ["r²SCAN relaxation of the perfect crystal, in the DFT code (6 atoms): 96 s on 8 vCPUs (AMD EPYC).", "a search of paths of slip on the learned potential PET-MAD (12 atoms): 63 s on 16 vCPUs (AMD EPYC).", "r²SCAN single points of the perfect crystal, in the DFT code (18 atoms): 107 s on 8 vCPUs (AMD EPYC).", "r²SCAN relaxations and single points along a slip, in the DFT code, 4 runs (18 atoms): 157 to 1,228 s each on 16 vCPUs (AMD EPYC).", "PBEsol search for the perfect crystal's volume, in the DFT code (6 atoms): 26 s on 8 vCPUs (AMD EPYC).", "PBEsol single points on r²SCAN's structures, in the DFT code (18 atoms): 84 s on 16 vCPUs (AMD EPYC).", "RPBE search for the perfect crystal's volume, in the DFT code (6 atoms): 33 s on 8 vCPUs (AMD EPYC).", "RPBE single points on r²SCAN's structures, in the DFT code (18 atoms): 100 s on 16 vCPUs (AMD EPYC).", "LDA search for the perfect crystal's volume, in the DFT code (6 atoms): 25 s on 8 vCPUs (AMD EPYC).", "LDA single points on r²SCAN's structures, in the DFT code (18 atoms): 79 s on 16 vCPUs (AMD EPYC)."]}